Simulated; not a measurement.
{"series": "The cleavage of layered hexagonal BN", "what_changes": "the plane", "about": "These values are gathered from the members' own records, and the series may have further members that aren't given here. A pair of members is compared in the methods that have both. The methods disagree on it if two put it in opposite orders, each by more than any stated margin, and it's otherwise too close to tell if one is within that margin. Signs are counted likewise. A percentage is null where the mean size is within the margin. Agreement between methods doesn't show that they're right.", "quantities": [{"quantity": "the lowest relaxed work of separation, in J/m²", "methods_and_checks": ["The work of separation is the energy to part the crystal at a cut, per unit area, and so is the sum of the two new faces' energies. The rigid one moves the two sides apart with no atom relaxed, and the traction is its slope with the opening. r²SCAN+rVV10 relaxed a member in VASP 6.6.1 (a patched build), and any other functional is a single point on its structures, strained to its own lattice but for HSE06 and r²SCAN+rVV10. On the cases calculated so far, the main method missed its check against published measurements, most of them taken from abstracts or at second hand: Griffith's toughness was off by 31% (0.18 MPa√m) at the median of 37 measured planes of brittle crystals, and too low in 25, and the order was right in 92% of the pairs whose measurements differ by over 30%. The plane of lowest toughness was one that is seen to cleave most readily in 36 of 47 crystals. "], "members": [{"member": "(0 0 0 1)", "r2SCAN+rVV10": 0.407, "rev-vdW-DF2": 0.372, "optB88-vdW": 0.444}, {"member": "(1 0 -1 0)", "note": "Even in the plane's own cell, the clean faces are a reconstruction that the search found, and which may need heat to form. Relaxed as they were cut, their work without spin is 8.75 J/m², or 212%, higher. The wider slab's relaxation reaches its held middle, whose bonds changed by up to 1.4% and whose forces reach 0.9 eV/Å. So a thicker slab may give a lower work. Atoms over 2 Å below the wider slab's faces moved by up to 1.1 Å, which in a metastable crystal may begin another phase. Part of the gain would then be the crystal's, and grow with the slab's thickness.", "r2SCAN+rVV10": 3.65, "rev-vdW-DF2": 3.44, "optB88-vdW": 3.58}], "agreement": {"margin": 0.03, "all methods": {"on_each_member's_sign": {"agree": 2, "disagree": 0}, "on_each_pair's_order": {"agree": 1, "disagree": 0}}, "rev-vdW-DF2 against r2SCAN+rVV10": {"on_each_member's_sign": {"agree": 2, "disagree": 0}, "on_each_pair's_order": {"agree": 1, "disagree": 0}, "mean_difference": -0.122, "mean_absolute_difference_as_percent_of_the_mean_size": 6.0, "mean_absolute_difference_in_changes_between_members_as_percent_of_their_mean_size": 5.4}, "optB88-vdW against r2SCAN+rVV10": {"on_each_member's_sign": {"agree": 2, "disagree": 0}, "on_each_pair's_order": {"agree": 1, "disagree": 0}, "mean_difference": -0.0165, "mean_absolute_difference_as_percent_of_the_mean_size": 2.6, "mean_absolute_difference_in_changes_between_members_as_percent_of_their_mean_size": 3.3}}}, {"quantity": "the rigid work of separation, in J/m²", "methods_and_checks": ["The work of separation is the energy to part the crystal at a cut, per unit area, and so is the sum of the two new faces' energies. The rigid one moves the two sides apart with no atom relaxed, and the traction is its slope with the opening. r²SCAN+rVV10 relaxed a member in VASP 6.6.1 (a patched build), and any other functional is a single point on its structures, strained to its own lattice but for HSE06 and r²SCAN+rVV10. On the cases calculated so far, the main method missed its check against published measurements, most of them taken from abstracts or at second hand: Griffith's toughness was off by 31% (0.18 MPa√m) at the median of 37 measured planes of brittle crystals, and too low in 25, and the order was right in 92% of the pairs whose measurements differ by over 30%. The plane of lowest toughness was one that is seen to cleave most readily in 36 of 47 crystals. "], "members": [{"member": "(0 0 0 1)", "r2SCAN+rVV10": 0.408, "rev-vdW-DF2": 0.373, "optB88-vdW": 0.444}, {"member": "(1 0 -1 0)", "note": "Even in the plane's own cell, the clean faces are a reconstruction that the search found, and which may need heat to form. Relaxed as they were cut, their work without spin is 8.75 J/m², or 212%, higher. The wider slab's relaxation reaches its held middle, whose bonds changed by up to 1.4% and whose forces reach 0.9 eV/Å. So a thicker slab may give a lower work. Atoms over 2 Å below the wider slab's faces moved by up to 1.1 Å, which in a metastable crystal may begin another phase. Part of the gain would then be the crystal's, and grow with the slab's thickness.", "r2SCAN+rVV10": 12.53, "rev-vdW-DF2": 12.07, "optB88-vdW": 11.93}], "agreement": {"margin": 0.03, "all methods": {"on_each_member's_sign": {"agree": 2, "disagree": 0}, "on_each_pair's_order": {"agree": 1, "disagree": 0}}, "rev-vdW-DF2 against r2SCAN+rVV10": {"on_each_member's_sign": {"agree": 2, "disagree": 0}, "on_each_pair's_order": {"agree": 1, "disagree": 0}, "mean_difference": -0.247, "mean_absolute_difference_as_percent_of_the_mean_size": 3.8, "mean_absolute_difference_in_changes_between_members_as_percent_of_their_mean_size": 3.5}, "optB88-vdW against r2SCAN+rVV10": {"on_each_member's_sign": {"agree": 2, "disagree": 0}, "on_each_pair's_order": {"agree": 1, "disagree": 0}, "mean_difference": -0.282, "mean_absolute_difference_as_percent_of_the_mean_size": 4.9, "mean_absolute_difference_in_changes_between_members_as_percent_of_their_mean_size": 5.2}}}, {"quantity": "the peak of the rigid traction, in GPa", "methods_and_checks": ["The work of separation is the energy to part the crystal at a cut, per unit area, and so is the sum of the two new faces' energies. The rigid one moves the two sides apart with no atom relaxed, and the traction is its slope with the opening. r²SCAN+rVV10 relaxed a member in VASP 6.6.1 (a patched build), and any other functional is a single point on its structures, strained to its own lattice but for HSE06 and r²SCAN+rVV10. On the cases calculated so far, the main method missed its check against published measurements, most of them taken from abstracts or at second hand: Griffith's toughness was off by 31% (0.18 MPa√m) at the median of 37 measured planes of brittle crystals, and too low in 25, and the order was right in 92% of the pairs whose measurements differ by over 30%. The plane of lowest toughness was one that is seen to cleave most readily in 36 of 47 crystals. "], "members": [{"member": "(0 0 0 1)", "r2SCAN+rVV10": 2.36, "rev-vdW-DF2": 2.15, "optB88-vdW": 2.33}, {"member": "(1 0 -1 0)", "note": "Even in the plane's own cell, the clean faces are a reconstruction that the search found, and which may need heat to form. Relaxed as they were cut, their work without spin is 8.75 J/m², or 212%, higher. The wider slab's relaxation reaches its held middle, whose bonds changed by up to 1.4% and whose forces reach 0.9 eV/Å. So a thicker slab may give a lower work. Atoms over 2 Å below the wider slab's faces moved by up to 1.1 Å, which in a metastable crystal may begin another phase. Part of the gain would then be the crystal's, and grow with the slab's thickness.", "r2SCAN+rVV10": 97.0, "rev-vdW-DF2": 91.5, "optB88-vdW": 90.3}], "agreement": {"margin": 0.3, "all methods": {"on_each_member's_sign": {"agree": 2, "disagree": 0}, "on_each_pair's_order": {"agree": 1, "disagree": 0}}, "rev-vdW-DF2 against r2SCAN+rVV10": {"on_each_member's_sign": {"agree": 2, "disagree": 0}, "on_each_pair's_order": {"agree": 1, "disagree": 0}, "mean_difference": -2.85, "mean_absolute_difference_as_percent_of_the_mean_size": 5.7, "mean_absolute_difference_in_changes_between_members_as_percent_of_their_mean_size": 5.6}, "optB88-vdW against r2SCAN+rVV10": {"on_each_member's_sign": {"agree": 2, "disagree": 0}, "on_each_pair's_order": {"agree": 1, "disagree": 0}, "mean_difference": -3.37, "mean_absolute_difference_as_percent_of_the_mean_size": 6.8, "mean_absolute_difference_in_changes_between_members_as_percent_of_their_mean_size": 7.0}}}, {"quantity": "Griffith's toughness at its least, in MPa√m", "methods_and_checks": ["The work of separation is the energy to part the crystal at a cut, per unit area, and so is the sum of the two new faces' energies. The rigid one moves the two sides apart with no atom relaxed, and the traction is its slope with the opening. r²SCAN+rVV10 relaxed a member in VASP 6.6.1 (a patched build), and any other functional is a single point on its structures, strained to its own lattice but for HSE06 and r²SCAN+rVV10. On the cases calculated so far, the main method missed its check against published measurements, most of them taken from abstracts or at second hand: Griffith's toughness was off by 31% (0.18 MPa√m) at the median of 37 measured planes of brittle crystals, and too low in 25, and the order was right in 92% of the pairs whose measurements differ by over 30%. The plane of lowest toughness was one that is seen to cleave most readily in 36 of 47 crystals. "], "members": [{"member": "(0 0 0 1)", "r2SCAN+rVV10": 0.11}, {"member": "(1 0 -1 0)", "note": "Even in the plane's own cell, the clean faces are a reconstruction that the search found, and which may need heat to form. Relaxed as they were cut, their work without spin is 8.75 J/m², or 212%, higher. The wider slab's relaxation reaches its held middle, whose bonds changed by up to 1.4% and whose forces reach 0.9 eV/Å. So a thicker slab may give a lower work. Atoms over 2 Å below the wider slab's faces moved by up to 1.1 Å, which in a metastable crystal may begin another phase. Part of the gain would then be the crystal's, and grow with the slab's thickness.", "r2SCAN+rVV10": 0.73}]}]}